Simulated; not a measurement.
{"material": "P6₃mc CdS(11-20) on P2/c ScNbO₄(010)", "family": "junctions of semiconductors and insulators", "design": {"substrate": "ScNbO4", "film": "CdS", "fit": 1}, "method": "One abrupt interface between two stoichiometric slabs in vacuum, at 0 K, with the film strained to the substrate. Indices are on the axes of each space group's standard setting. Each crystal was relaxed beforehand in r²SCAN+rVV10 in VASP. The learned potential PET-MAD ranked its faces and endings, and with D3 chose the arrangement, and but for magnetic metals and some other magnets set the film's thinning and inner displacements and each slab's far face, which DFT holds as they are. r²SCAN+rVV10 in our DFT code (PAW, 480 eV, dipole correction) relaxed up to 6 Å on each side of the interface, and the same atoms of each slab alone, for up to three pairs of endings. The values are those of the pair with the highest work of separation less the cost of its two cuts, which is the potential's less what the bare slabs gain in DFT. Band edges are those of the unstrained bulk crystals in HSE06, plus any spin–orbit shift from r²SCAN in VASP, lined up by the atoms' potentials in each slab's middle, and followed to the interface along any field there.", "check_against_measurements": {"summary": "The valence offsets were compared with published measurements on 103 pairs, whatever face was measured, and the conduction offsets on 40, many of them derived from measured gaps. They were 0.91 and 0.93 eV off (root mean square). Half of the valence offsets were within 0.38 eV, but 19 missed by over 1 eV, and the worst by 3.9 eV. Sorted afterwards, those with a face that is said to be made neutral by a partly filled plane, or with a warning of a field, did no better than predicting no change, and those with a gap of over 6 eV were about 1.2 eV off. The work and the dipole are unchecked. About a fifth of the library was added after this comparison: most of its magnets, ordered alloys and semimetals, every crystal of over 24 atoms, and those with Pr, Nd or a noble gas.", "properties": {"valence offset": {"bar": "missed, with a mean error in a change of 0.92 eV, against a bar of 0.35 and 1.76 for predicting no change", "least_change_taken_as_resolved": "0.95 eV"}, "conduction offset": {"bar": "missed, with a mean error in a change of 0.70 eV, against a bar of 0.35 and 1.42 for predicting no change", "least_change_taken_as_resolved": "0.95 eV"}}}, "warnings": ["Nothing tests how far the two crystals would react in time, or whether this interface could be grown. Other faces, endings or oxygen contents can give very different values."], "substrate": {"formula": "ScNbO4", "space_group": "P2/c", "lattice_lengths_A": [4.818, 5.673, 5.089], "face": "(010)", "cells_in_the_ending": 1, "outer_planes_before_relaxing": "O₂, Sc at 0.4 Å, Nb at 1.2 Å, O₂ at 1.6 Å", "on_the_relaxed_bare_face": "each element's outermost atom lies at a depth of 0.0 Å for O, 0.6 Å for Sc and 1.1 Å for Nb", "hse06_gap_eV": 5.14, "r2scan_rvv10_gap_without_spin_orbit_coupling_eV": 4.0, "spin_orbit_coupling_included": true, "bare_ionisation_energy_eV": 8.06, "bare_electron_affinity_eV": 2.92}, "film": {"formula": "CdS", "space_group": "P6_3mc", "lattice_lengths_A": [4.149, 4.149, 6.761], "face": "(11-20)", "cells_in_the_ending": 1, "outer_planes_before_relaxing": "Cd₂S₂, Cd₂S₂ at 2.1 Å", "on_the_relaxed_bare_face": "each element's outermost atom lies at a depth of 0.0 Å for S and 0.6 Å for Cd", "note": "The lattice lengths are the unstrained crystal's, and the bare levels the strained film's.", "hse06_gap_eV": 2.19, "r2scan_rvv10_gap_without_spin_orbit_coupling_eV": 1.59, "spin_orbit_coupling_included": true, "bare_ionisation_energy_eV": 6.66, "bare_electron_affinity_eV": 4.47}, "fit": "1 cell of CdS(11-20) on 2 of ScNbO₄(010), with [0001] along [101], in 49.0 Å² and 132 atoms; the film is strained by +4.0% and −2.9% in the plane and −0.2% along its normal", "values": {"valence_offset_eV": 1.61, "conduction_offset_eV": -1.33, "work_of_separation_J_per_m2": 0.85, "shortest_distance_across_A": 2.3, "interface_dipole_eV": 0.22, "alignment": "straddling (type I), with the lower conduction edge in CdS and the higher valence edge in CdS"}, "standard_errors": {}, "definitions": {"valence_offset_eV": "The film's valence edge less the substrate's.", "conduction_offset_eV": "The film's conduction edge less the substrate's.", "work_of_separation_J_per_m2": "The energy to part the interface into two relaxed slabs, with the film still strained.", "shortest_distance_across_A": "The shortest distance between an atom of the substrate and one of the film.", "interface_dipole_eV": "How far joining raises the film's levels against the substrate's, from where a common vacuum level puts them."}, "search": ["the learned potential PET-MAD, with D3's dispersion, relaxed 32 placings, and has a work of separation of 0.85 J/m² for this one", "ScNbO₄ ends, before relaxing and in one cell of its face, in O₂, Sc at 0.4 Å, Nb at 1.2 Å, O₂ at 1.6 Å", "CdS ends, before relaxing and in one cell of its face, in Cd₂S₂, Cd₂S₂ at 2.1 Å"], "other_endings": [], "bonding": "shortest distance across 2.30 Å (Cd–O, the film's atom first); contacts within 1.17 times their covalent radii and 0.7 Å of both atoms' shortest: Cd–O 4.1 per nm² at 2.30 Å, S–Sc 4.1 per nm² at 2.64–2.66 Å", "structure": {"cell_A": [[-4.716, 5.088, 0.0], [-4.919, -5.088, 0.0], [0.0, 0.0, 53.76]], "symbols": "O O Sc Nb O O O O Nb Sc O O O O Sc Nb O O O O Nb Sc O O O O Sc Nb O O O O Nb Sc O O O O Sc Nb O O O O Nb Sc O O O O Sc Nb O O O O Nb Sc O O O O Sc Nb O O O O Nb Sc O O O O Sc Nb O O O O Nb Sc O O O O Sc Nb O O O O Nb Sc O O Cd Cd S S Cd Cd S S Cd Cd S S Cd Cd S S Cd Cd S S Cd Cd S S Cd Cd S S Cd Cd S S Cd Cd S S", "substrate_atoms": 96, "positions_from_the_learned_potential_A": [[-8.39, -0.25, 6.85], [-6.12, -2.28, 6.85], [-4.8, 1.28, 7.5], [-7.26, -1.26, 7.91], [-3.46, 2.3, 8.49], [-1.32, 0.25, 8.49], [-6.19, -2.28, 9.62], [-8.31, -0.26, 9.62], [-2.38, 1.28, 10.13], [-4.84, -1.27, 10.82], [-1.13, 0.46, 11.26], [-3.64, 2.09, 11.26], [-8.51, -0.47, 12.51], [-6.0, -2.07, 12.51], [-4.79, 1.27, 12.91], [-7.25, -1.27, 13.66], [-3.42, 2.23, 14.11], [-1.35, 0.31, 14.11], [-6.22, -2.23, 15.3], [-8.29, -0.31, 15.3], [-2.38, 1.27, 15.75], [-4.84, -1.27, 16.5], [-1.13, 0.47, 16.9], [-3.64, 2.07, 16.9], [-8.51, -0.47, 18.18], [-6.0, -2.07, 18.18], [-4.79, 1.27, 18.58], [-7.25, -1.27, 19.33], [-3.42, 2.23, 19.78], [-1.35, 0.31, 19.78], [-6.22, -2.23, 20.97], [-8.29, -0.31, 20.97], [-2.38, 1.27, 21.42], [-4.84, -1.27, 22.18], [-1.13, 0.47, 22.57], [-3.64, 2.07, 22.57], [-8.5, -0.47, 23.84], [-5.99, -2.07, 23.85], [-4.79, 1.27, 24.23], [-7.25, -1.26, 24.99], [-3.42, 2.25, 25.41], [-1.35, 0.31, 25.46], [-6.23, -2.22, 26.67], [-8.34, -0.29, 26.63], [-2.49, 1.31, 27.1], [-4.87, -1.28, 27.77], [-1.34, 0.4, 28.29], [-3.64, 2.19, 28.19], [-3.58, -0.25, 6.85], [-6.02, 2.81, 6.85], [-4.9, -3.81, 7.5], [-2.44, -1.26, 7.91], [-3.56, -2.78, 8.49], [-6.14, 0.25, 8.49], [-6.09, 2.81, 9.62], [-3.5, -0.26, 9.62], [-7.2, 1.28, 10.13], [-4.74, 3.82, 10.82], [-5.95, 0.46, 11.26], [-3.74, -3.0, 11.26], [-3.69, -0.47, 12.51], [-5.9, 3.02, 12.51], [-4.89, -3.82, 12.91], [-2.43, -1.27, 13.66], [-3.52, -2.86, 14.11], [-6.17, 0.31, 14.11], [-6.11, 2.86, 15.3], [-3.47, -0.31, 15.3], [-7.2, 1.27, 15.75], [-4.74, 3.82, 16.5], [-5.95, 0.47, 16.9], [-3.74, -3.02, 16.9], [-3.69, -0.47, 18.18], [-5.9, 3.02, 18.18], [-4.89, -3.82, 18.58], [-2.43, -1.27, 19.33], [-3.52, -2.86, 19.78], [-6.17, 0.31, 19.78], [-6.11, 2.86, 20.97], [-3.47, -0.31, 20.97], [-7.2, 1.27, 21.42], [-4.74, 3.82, 22.18], [-5.95, 0.47, 22.57], [-3.74, -3.02, 22.57], [-3.68, -0.46, 23.84], [-5.89, 3.02, 23.85], [-4.89, -3.82, 24.25], [-2.42, -1.25, 24.98], [-3.51, -2.83, 25.42], [-6.17, 0.31, 25.44], [-6.1, 2.89, 26.66], [-3.54, -0.3, 26.64], [-7.21, 1.31, 27.08], [-4.75, 3.89, 27.77], [-6.09, 0.38, 28.27], [-3.68, -2.93, 28.17], [-6.78, -0.25, 46.28], [-5.53, -3.9, 46.29], [-4.86, -1.62, 46.91], [-4.16, 4.21, 46.88], [-4.32, 2.82, 44.79], [-3.53, -1.39, 44.79], [-2.55, 0.95, 44.7], [-6.6, 1.71, 44.7], [-6.75, 0.26, 42.61], [-1.09, 1.13, 42.62], [-5.0, -1.61, 42.69], [-4.14, 4.28, 42.67], [-4.31, 2.84, 40.59], [-3.6, -1.4, 40.59], [-2.58, 0.94, 40.59], [-6.6, 1.77, 40.59], [-6.77, 0.3, 38.52], [-1.14, 1.14, 38.52], [-5.04, -1.61, 38.52], [-4.14, 4.31, 38.52], [-4.31, 2.84, 36.45], [-3.6, -1.4, 36.45], [-2.58, 0.94, 36.45], [-6.6, 1.77, 36.45], [-6.76, 0.29, 34.4], [-1.12, 1.13, 34.39], [-5.05, -1.61, 34.39], [-4.14, 4.31, 34.39], [-4.27, 2.81, 32.33], [-3.56, -1.4, 32.36], [-2.59, 0.93, 32.33], [-6.59, 1.79, 32.35], [-6.81, 0.21, 30.45], [-5.88, -3.91, 30.42], [-5.07, -1.57, 30.37], [-4.16, 4.3, 30.32]], "relaxed_positions_A": [[-8.39, -0.25, 6.85], [-6.12, -2.28, 6.85], [-4.8, 1.28, 7.5], [-7.26, -1.26, 7.91], [-3.46, 2.3, 8.49], [-1.32, 0.25, 8.49], [-6.19, -2.28, 9.62], [-8.31, -0.26, 9.62], [-2.38, 1.28, 10.13], [-4.84, -1.27, 10.82], [-1.13, 0.46, 11.26], [-3.64, 2.09, 11.26], [-8.51, -0.47, 12.51], [-6.0, -2.07, 12.51], [-4.79, 1.27, 12.91], [-7.25, -1.27, 13.66], [-3.42, 2.23, 14.11], [-1.35, 0.31, 14.11], [-6.22, -2.23, 15.3], [-8.29, -0.31, 15.3], [-2.38, 1.27, 15.75], [-4.84, -1.27, 16.5], [-1.13, 0.47, 16.9], [-3.64, 2.07, 16.9], [-8.51, -0.47, 18.18], [-6.0, -2.07, 18.18], [-4.79, 1.27, 18.58], [-7.25, -1.27, 19.33], [-3.42, 2.23, 19.78], [-1.35, 0.31, 19.78], [-6.22, -2.23, 20.97], [-8.29, -0.31, 20.97], [-2.38, 1.27, 21.42], [-4.84, -1.27, 22.18], [-1.13, 0.47, 22.57], [-3.64, 2.07, 22.57], [-8.5, -0.47, 23.85], [-5.99, -2.07, 23.86], [-4.8, 1.27, 24.24], [-7.25, -1.26, 25.0], [-3.42, 2.24, 25.41], [-1.35, 0.31, 25.46], [-6.23, -2.22, 26.68], [-8.34, -0.3, 26.63], [-2.48, 1.3, 27.11], [-4.87, -1.27, 27.78], [-1.34, 0.39, 28.3], [-3.64, 2.19, 28.18], [-3.58, -0.25, 6.85], [-6.02, 2.81, 6.85], [-4.9, -3.81, 7.5], [-2.44, -1.26, 7.91], [-3.56, -2.78, 8.49], [-6.14, 0.25, 8.49], [-6.09, 2.81, 9.62], [-3.5, -0.26, 9.62], [-7.2, 1.28, 10.13], [-4.74, 3.82, 10.82], [-5.95, 0.46, 11.26], [-3.74, -3.0, 11.26], [-3.69, -0.47, 12.51], [-5.9, 3.02, 12.51], [-4.89, -3.82, 12.91], [-2.43, -1.27, 13.66], [-3.52, -2.86, 14.11], [-6.17, 0.31, 14.11], [-6.11, 2.86, 15.3], [-3.47, -0.31, 15.3], [-7.2, 1.27, 15.75], [-4.74, 3.82, 16.5], [-5.95, 0.47, 16.9], [-3.74, -3.02, 16.9], [-3.69, -0.47, 18.18], [-5.9, 3.02, 18.18], [-4.89, -3.82, 18.58], [-2.43, -1.27, 19.33], [-3.52, -2.86, 19.78], [-6.17, 0.31, 19.78], [-6.11, 2.86, 20.97], [-3.47, -0.31, 20.97], [-7.2, 1.27, 21.42], [-4.74, 3.82, 22.18], [-5.95, 0.47, 22.57], [-3.74, -3.02, 22.57], [-3.68, -0.46, 23.84], [-5.89, 3.02, 23.85], [-4.9, -3.82, 24.25], [-2.43, -1.26, 24.99], [-3.51, -2.84, 25.41], [-6.16, 0.31, 25.44], [-6.1, 2.89, 26.67], [-3.54, -0.3, 26.64], [-7.22, 1.3, 27.08], [-4.76, 3.89, 27.78], [-6.1, 0.39, 28.28], [-3.69, -2.93, 28.17], [-6.78, -0.24, 46.31], [-5.52, -3.89, 46.32], [-4.85, -1.61, 46.93], [-4.15, 4.21, 46.9], [-4.32, 2.83, 44.81], [-3.53, -1.38, 44.81], [-2.54, 0.96, 44.72], [-6.59, 1.71, 44.72], [-6.74, 0.26, 42.63], [-1.09, 1.14, 42.64], [-5.0, -1.61, 42.71], [-4.13, 4.29, 42.69], [-4.31, 2.84, 40.61], [-3.59, -1.4, 40.61], [-2.58, 0.94, 40.61], [-6.59, 1.77, 40.61], [-6.77, 0.3, 38.54], [-1.13, 1.15, 38.54], [-5.04, -1.6, 38.54], [-4.13, 4.31, 38.54], [-4.31, 2.84, 36.47], [-3.59, -1.4, 36.47], [-2.58, 0.94, 36.47], [-6.59, 1.77, 36.47], [-6.76, 0.29, 34.42], [-1.12, 1.14, 34.41], [-5.05, -1.6, 34.42], [-4.14, 4.32, 34.41], [-4.27, 2.81, 32.36], [-3.55, -1.39, 32.39], [-2.58, 0.94, 32.34], [-6.59, 1.8, 32.37], [-6.8, 0.21, 30.46], [-5.88, -3.91, 30.42], [-5.06, -1.57, 30.39], [-4.15, 4.29, 30.34]], "largest_force_eV_per_A": 0.049}, "run_times": ["structure search with the learned potential PET-MAD and D3 (132 atoms): 208 s on 16 vCPUs (AMD EPYC).", "r²SCAN+rVV10 potentials and edges of a bulk crystal in our DFT code, 2 runs (4 to 12 atoms): 5 s each on 16 vCPUs (AMD EPYC, Intel Xeon).", "HSE06 band edges of a bulk crystal in our DFT code, 2 runs (4 to 12 atoms): 7 to 23 s each on 16 vCPUs (AMD EPYC, Intel Xeon).", "r²SCAN+rVV10 relaxation of a slab in our DFT code, 3 runs (36 to 132 atoms): 18 to 151 s each on 16 vCPUs (Intel Xeon).", "r²SCAN+rVV10 single point of a slab in our DFT code, 3 runs (36 to 132 atoms): 51 to 227 s each on 16 vCPUs (Intel Xeon)."]}